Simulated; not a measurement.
{"property": "structure and energy of a dislocation's core", "host": "InP", "host_structure": "zinc-blende", "dislocation": "90° Shockley partial", "burgers_vector": "1/6⟨112⟩, 2.41 Å long", "line": "⟨110⟩", "glide_plane": "{111}", "form": "glide set, with the single-period reconstruction", "series": "The 90° Shockley partial by host and by form, and the dislocations of InP.", "cell": "A periodic cell of 288 atoms, 8.4 Å long along the line, has two straight dislocations of opposite sign, joined by a ribbon of intrinsic stacking fault. Each lies 20 Å from the nearest other, and the cell was strained to cancel its mean stress, except along the line. The two cores are chemically unlike, and can carry opposite charges, which shifts each one's electrostatic potential.", "method": "Plane-wave PAW DFT, at 0 K, with no vibrations or spin–orbit coupling. Every run has a cutoff of 330 eV (the middle of its fade, and below the program's default for many elements) and Gaussian smearing of 0.01 eV. r²SCAN relaxed the structures, at its own lattice. The values in HSE06 and a dielectric-dependent r²SCAN hybrid (10.3% exact exchange, which is 1/ε∞ in r²SCAN) are single points on those. Each supercell's energy follows the DFT code's search for lower electronic states, magnetic ones included. Forces are under 0.005 eV/Å on a 1×1×2 k-mesh that is shifted by a quarter step. The final energies and bands are on Γ-centred meshes, of 1×1×6 in r²SCAN, and 1×1×4 in HSE06 and the dielectric-dependent r²SCAN hybrid.", "search": "Classical potentials, fitted to other crystals of this sort or to this one, relaxed 708 starts from elasticity, some after heating. DFT relaxed 3 of their low or well-known forms. The learned potential PET-MAD then relaxed 320 random leaps from the lowest, and DFT relaxed 2 of its other forms. Only neutral, stoichiometric cells of this period were tried.", "definition": "Energies are for each Å of one dislocation, as the mean of the two. The excess is over the same atoms in the perfect crystal, and depends on this cell. The core's energy is that less the array's anisotropic elastic energy and the fault's, such that a lone dipole of width d along x has 2 E_core + 2 K ln(d/b) + γd. So it depends on the choice of b as the core's radius. The excess volume is the cell's over the crystal's for the same atoms, at the crystal's length along the line. Forms are compared by the core's energy, with r²SCAN's elastic and fault energies in every method.", "known_errors": "This kind of calculation missed its check against measurements. Only 4 of 11 HSE06 level depths were within a factor of 1.5 (median error 61%), and those of partials in CdTe, ZnSe and GaN, which charge each other in these cells, were 680–850% too deep. r²SCAN matched 9 of 11 imaged forms, no better than guessing, missing AlN's edge and GaN's mixed core. Two spacings in CdTe were 1% and 11% too wide. Energies and bond lengths are unchecked. For the lowest forms of 12 partials and Lomer dislocations, a cell with 1.8 times the atoms changed the core's energy by 0.005 eV/Å (2%) on average, and the array's HSE06 gap by 0.05 eV (5%). Split and metallic cores can change several times as much. In 19 random cases, twice as many leaps from another seed found a lower form twice, by up to 0.015 eV/Å (4%), and once missed the first search's, by 0.07 eV/Å (12%). In 58 tests of r²SCAN, PBEsol and RPBE on small cells, these settings gave forces within 0.5% of those at 600 eV with the default cores.", "excess_energy_eV_per_ang": {"r²SCAN": 0.513, "HSE06": 0.527, "dielectric-dependent r²SCAN hybrid": 0.532}, "in_r²SCAN": {"core_energy_eV_per_ang": 0.216, "elastic_energy_eV_per_ang": 0.283, "prefactor_K_eV_per_ang": 0.14, "fault_energy_mJ_per_m2": 20, "excess_volume_ang3_per_ang": -0.7, "crystal": {"lattice_ang": {"a": 5.907}, "stiffness_GPa": {"C11": 98, "C12": 53, "C44": 46}}}, "forms": {"energy_over_r²SCAN's_lowest_form_eV_per_ang": {"glide set, with the double-period reconstruction": {"r²SCAN": 0.0, "HSE06": 0.0, "dielectric-dependent r²SCAN hybrid": 0.0}, "glide set, with the single-period reconstruction": {"r²SCAN": 0.029, "HSE06": 0.033, "dielectric-dependent r²SCAN hybrid": 0.03}}, "agreement": "No method puts another form more than 0.005 eV/Å below r²SCAN's lowest.", "starts_that_gave_no_form_of_their_own": {"glide set, unreconstructed": "It became like the form: glide set, with the single-period reconstruction."}}, "Kohn_Sham_levels": {"about": "In eV above the perfect crystal's valence edge, as the potential at the atoms farthest from the cores places it, and at the mesh's k-points. They include the shifts from the array's strain and its fault. Where has_gap is false, bands overlap or are partly filled. bands has up to four filled and four empty ones that reach into the gap (in a magnetic cell each is one spin's), each as its lowest and highest level, its filling, and at its end nearest mid-gap its shares within 2.3 bonds of the P core and the In core (where an even spread gives 0.12).", "r²SCAN": {"crystal's_gap": 1.03, "highest_filled_level": 0.55, "lowest_empty_level": 0.88, "has_gap": true}, "HSE06": {"crystal's_gap": 1.36, "highest_filled_level": 0.61, "lowest_empty_level": 1.29, "has_gap": true, "bands": [[-0.18, 0.09, 1.0, 0.04, 0.25], [-0.18, 0.15, 1.0, 0.01, 0.42], [0.22, 0.48, 1.0, 0.0, 0.87], [0.48, 0.61, 1.0, 0.0, 0.81], [1.29, 1.67, 0.0, 0.84, 0.0]]}, "dielectric-dependent r²SCAN hybrid": {"crystal's_gap": 1.5, "highest_filled_level": 0.6, "lowest_empty_level": 1.35, "has_gap": true}}, "structure_in_r²SCAN": {"about": "z is along the line, and y normal to {111}. The atoms nearest to a core are given as element, x, y and z in Å from its middle, and Löwdin charge in e (less the cell's mean). Atoms count as bonded within 1.2 times the crystal's bond, and like ones that share no unlike neighbour within 1.22 times their covalent radii's sum and 1.4 bonds (1.5 if both lack a neighbour). A core is named after the element of most of its oddly bonded atoms.", "cell_ang": [[20.39, -20.51, 0.03], [22.85, 20.51, 0.15], [0.0, 0.0, 8.35]], "P core": {"period_ang": 4.18, "in_8.35_ang_of_line": {"rings_of_3_4_5_or_7_atoms": {"5": 2, "7": 6}, "atoms_without_their_four_usual_neighbours": {"P bonded to 3 In and 1 P": 4}}, "shortest_and_longest_bonds_ang": {"In–P": [2.5, 2.72], "P–P": [2.24, 2.24]}, "least_and_greatest_bond_angle_deg": [97, 133], "least_and_greatest_Voronoi_volume_percent_over_the_crystal's": [-6.5, 4.7], "electron's_potential_energy_around_it_over_the_far_atoms'_eV": -0.2, "atoms": ["P -0.84 -0.15 5.59 -0.15", "P -0.84 -0.15 1.41 -0.15", "P 1.27 -0.16 4.81 -0.16", "P 1.27 -0.16 0.63 -0.16", "In -1.98 0.94 3.62 0.31", "In -1.98 0.94 7.79 0.31", "In 2.42 0.92 2.60 0.31", "In 2.42 0.92 6.78 0.31", "In -1.49 -2.65 5.95 0.30", "In -1.49 -2.65 1.77 0.30", "In 1.85 -2.65 0.10 0.30", "In 1.85 -2.65 4.28 0.30", "P -0.44 -3.58 8.06 -0.31", "P -0.44 -3.58 3.89 -0.31", "P -1.65 3.47 8.15 -0.31", "P -1.65 3.47 3.97 -0.31", "P 2.13 3.45 2.21 -0.31", "P 2.13 3.45 6.38 -0.31", "In 0.83 4.28 0.07 0.32", "In 0.83 4.28 4.25 0.32", "P -4.45 0.10 3.80 -0.31", "P -4.45 0.10 7.97 -0.31", "P 3.05 -3.44 6.36 -0.30", "P 3.05 -3.44 2.18 -0.30"]}, "In core": {"period_ang": 4.18, "in_8.35_ang_of_line": {"rings_of_3_4_5_or_7_atoms": {"5": 2, "7": 6}, "atoms_without_their_four_usual_neighbours": {"In bonded to 1 In and 3 P": 4}}, "shortest_and_longest_bonds_ang": {"In–P": [2.51, 2.67], "In–In": [2.83, 2.83]}, "least_and_greatest_bond_angle_deg": [97, 138], "least_and_greatest_Voronoi_volume_percent_over_the_crystal's": [-4.5, 7.0], "atoms": ["In 0.99 1.37 5.85 0.15", "In 0.99 1.37 1.68 0.15", "In -1.62 1.37 0.59 0.16", "In -1.62 1.37 4.77 0.16", "P 2.19 0.44 3.80 -0.29", "P 2.19 0.44 7.98 -0.29", "In 1.68 -2.05 4.13 0.31", "In 1.68 -2.05 8.31 0.31", "P -2.83 0.44 2.65 -0.30", "P -2.83 0.44 6.83 -0.30", "P -0.87 -2.79 0.15 -0.31", "P -0.87 -2.79 4.33 -0.31", "In -2.26 -2.03 6.45 0.31", "In -2.26 -2.03 2.27 0.31", "P 1.41 3.89 2.07 -0.31", "P 1.41 3.89 6.25 -0.31", "P 2.88 -2.98 2.04 -0.30", "P 2.88 -2.98 6.22 -0.30", "P -2.09 3.88 0.13 -0.31", "P -2.09 3.88 4.31 -0.31", "In 0.27 4.77 4.18 0.30", "In 0.27 4.77 8.35 0.30", "In 4.62 1.22 4.00 0.31", "In 4.62 1.22 8.17 0.31"]}}, "run_times": ["r²SCAN relaxations of a clean dipole's atoms and cell, in the DFT code, 2 runs (288 atoms): 56 to 57 s each on one H100.", "r²SCAN single point of a clean dipole, with a search for lower electronic states, in the DFT code (288 atoms): 31 s on one H200.", "HSE06 single point of a clean dipole, with a search for lower electronic states, in the DFT code (288 atoms): 52 s on one H200.", "dielectric-dependent r²SCAN hybrid single point of a clean dipole, with a search for lower electronic states, in the DFT code (288 atoms): 61 s on one H100.", "r²SCAN relaxations of the stacking fault alone, in the DFT code (12 atoms): 80 s on 8 vCPUs (AMD EPYC).", "a search for other forms of the cores, with the learned potential PET-MAD, 2 runs (288 atoms): 380 to 399 s each on 16 vCPUs (AMD EPYC, Intel Xeon).", "r²SCAN single point of the perfect supercell, with a search for lower electronic states, in the DFT code (288 atoms): 24 s on one H200.", "HSE06 single point of the perfect supercell, with a search for lower electronic states, in the DFT code (288 atoms): 36 s on one H200.", "dielectric-dependent r²SCAN hybrid single point of the perfect supercell, with a search for lower electronic states, in the DFT code (288 atoms): 47 s on one H200.", "r²SCAN relaxations of a clean dipole's atoms and cell, in the DFT code, 2 runs (288 atoms): 39 to 82 s each on one H200."]}